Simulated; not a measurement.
{"formula": "La5NiSn2", "space_group": "Pbam", "property": "magnetic ground state among collinear orders", "method": {"name": "r²SCAN", "program": "dft", "known_error": "On metals of V to Ni other than oxides and halides in our tests, it told rightly whether a magnet has a net moment or is an antiferromagnet in 82 of 96, made strong magnets' net moments 14% too large on average, and gave moments to 13 of 22 that have no magnetic order. Its competing phases and elements may have used any of our builds. Put on one zero, their energies agreed within 0.13 meV per atom in nine of ten, but about one magnetic run in fifty ended in another state."}, "notes": ["The values leave out spin–orbit coupling."], "caution": "Some of these results are doubtful; see the notes after them.", "structure": {"cell": {"a": 8.282, "b": 13.009, "c": 4.723}, "sites": [["La", "2a", 0, 0, 0], ["La", "4g", 0.1464, 0.2921, 0], ["La", "4h", 0.1732, 0.5609, 0.5], ["Ni", "2c", 0, 0.5, 0], ["Sn", "4h", 0.0704, 0.8302, 0.5]], "relaxed_in": "r²SCAN", "starting_structure": "a guess, made by putting other elements into another crystal's structure, and relaxing or resizing it with learned potentials"}, "values": {"magnetic_order": "none", "kind_of_order_is_decided_in_this_method": false, "net_moment_μB_per_formula_unit": 0.0, "list_of_orders": [{"order": "parallel spins", "energy_meV_per_magnetic_atom": 0}, {"order": "no moments", "energy_meV_per_magnetic_atom": 3.1}]}, "ground_state": {"method": "r²SCAN", "program": "dft", "energy_above_hull_meV_per_atom": 0}, "notes_on_the_results": {"notes": ["By their coarse meshes of k-points, the list's energies can be several meV off.", "The magnetic order is undecided, since the lowest states are too close to rank with confidence. One of them has a net moment of 0.6 μB per formula unit, and the values are for another.", "This is the lowest state found from seven collinear starts. The list's distances and energies, per magnetic atom, are from rougher runs with fewer k-points, on the structure relaxed from parallel spins. With the two compared states relaxed and with the full k-points, this state lies 1.3 meV per magnetic atom below parallel spins. The atoms that count as magnetic here are 3/5 of the La and all of the Ni."]}}